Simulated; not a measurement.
{"solid": "Nb3Cl8", "about": "A crystal that was tested as a rival to conductors in their atomic layer deposition. It may be unstable, or no solid at these temperatures. It was relaxed from a database's structure, with no shaking. No other forms were searched, so this needn't be the lowest or the usual one.", "method": "Plane-wave PAW DFT, with no Hubbard U or spin–orbit coupling. rev-vdW-DF2 made the structures, and the other functionals are single points on those. Each energy had a search for lower electronic states, and is extrapolated to no smearing. optB88-vdW is close kin to rev-vdW-DF2, so their agreement shows little, and RPBE has no dispersion, which leaves layered and molecular crystals strained or unbound. Every functional's thermal terms come from rev-vdW-DF2's harmonic phonons (by phonopy), at a fixed volume, with no electronic, magnetic or configurational entropy. Melting, sublimation and other changes of phase are ignored.", "lab_check": "This sort of solid hasn't been checked against measurements here.", "formation_in_eV_an_atom": {"from": "solid Nb and Cl₂ as an ideal gas at 1 bar", "static_energy": {"rev-vdW-DF2": -1.49, "r²SCAN+rVV10": -1.654, "optB88-vdW": -1.566, "RPBE": -1.204}, "agreement_on_that": "The methods agree on the sign, and range over 0.45 eV an atom, or 30% of their mean.", "enthalpy_at_298_K": {"rev-vdW-DF2": -1.474, "r²SCAN+rVV10": -1.638, "optB88-vdW": -1.55, "RPBE": -1.188}, "free_energy_at_200_°C": {"rev-vdW-DF2": -1.167, "r²SCAN+rVV10": -1.332, "optB88-vdW": -1.244, "RPBE": -0.882}, "free_energy_at_300_°C": {"rev-vdW-DF2": -1.105, "r²SCAN+rVV10": -1.269, "optB88-vdW": -1.181, "RPBE": -0.819}, "free_energy_at_400_°C": {"rev-vdW-DF2": -1.043, "r²SCAN+rVV10": -1.207, "optB88-vdW": -1.119, "RPBE": -0.757}}, "in_rev-vdW-DF2": {"space_group": "P-3m1 (164)", "volume_in_Å³_an_atom": 22.07, "shortest_distances_in_Å": {"Cl–Cl": 3.328, "Cl–Nb": 2.435, "Nb–Nb": 2.807}, "structure": {"cell": {"a_Å": 6.749, "b_Å": 6.749, "c_Å": 12.31, "alpha": 90.0, "beta": 90.0, "gamma": 120.0}, "fractional_positions": "Nb 0.5280 0.0560 0.2462; Nb 0.9440 0.4720 0.2462; Nb 0.5280 0.4720 0.2462; Nb 0.4720 0.9440 0.7538; Nb 0.4720 0.5280 0.7538; Nb 0.0560 0.5280 0.7538; Cl 0.6667 0.3333 0.0976; Cl 0.3333 0.6667 0.9024; Cl 0.3333 0.6667 0.3559; Cl 0.6667 0.3333 0.6441; Cl 0.6713 0.8356 0.1361; Cl 0.1644 0.8356 0.1361; Cl 0.1644 0.3287 0.1361; Cl 0.8356 0.1644 0.8639; Cl 0.3287 0.1644 0.8639; Cl 0.8356 0.6713 0.8639; Cl 0.3361 0.1681 0.3798; Cl 0.8319 0.1681 0.3798; Cl 0.8319 0.6639 0.3798; Cl 0.1681 0.8319 0.6202; Cl 0.6639 0.8319 0.6202; Cl 0.1681 0.3361 0.6202"}, "phonons": {"atoms_in_the_supercell": 66, "highest_in_cm⁻¹_with_no_LO–TO_splitting": 396, "zero_point_energy_in_eV_an_atom": 0.04, "entropy_at_298_K_in_J/K_a_mole_of_formula_units": 312.0}}, "Kohn–Sham_gap_in_eV_on_the_k-mesh,_which_can_miss_the_band_edges_or_a_crossing": {"rev-vdW-DF2": 0.14, "r²SCAN+rVV10": 0.5, "optB88-vdW": 0.17, "RPBE": 0.25}, "moments_in_μB": {"rev-vdW-DF2": {"largest_on_an_atom": 0.23, "net_a_formula_unit": 0.0}, "r²SCAN+rVV10": {"largest_on_an_atom": 0.25, "net_a_formula_unit": 0.0}, "optB88-vdW": {"largest_on_an_atom": 0.24, "net_a_formula_unit": 0.0}, "RPBE": {"largest_on_an_atom": 0.24, "net_a_formula_unit": 0.0}}, "doubts": ["Only collinear magnetic orders that fit this cell were searched. Without a U these functionals describe such a salt's open d shells poorly."], "run_times": ["rev-vdW-DF2 relaxation of a crystal, 2 runs (22 atoms): 12 to 13 s each on 16 vCPUs (AMD EPYC).", "rev-vdW-DF2 single point, with a search for lower electronic states, 2 runs (22 atoms): 45 to 60 s each on 16 vCPUs (AMD EPYC).", "r²SCAN+rVV10 single point, with a search for lower electronic states (22 atoms): 63 s on 16 vCPUs (AMD EPYC).", "optB88-vdW single point, with a search for lower electronic states (22 atoms): 55 s on 16 vCPUs (AMD EPYC).", "RPBE single point, with a search for lower electronic states (22 atoms): 45 s on 16 vCPUs (AMD EPYC).", "rev-vdW-DF2 forces for phonopy's finite displacements, in the DFT code (66 atoms): 328 s on 16 vCPUs (AMD EPYC)."]}